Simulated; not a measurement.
{"formula": "Cu5Ge2S7", "space_group": "C2", "property": "Bader charges", "method": {"name": "r²SCAN, with Bader's analysis of the density", "program": "our DFT code", "known_error": "In our tests on over 100 crystals, our DFT code's and VASP's mean charges of an element differed by 0.01 e in the median, and by about 0.3 e at most, in perchlorates, where our DFT code's match a calculation with all the electrons."}, "notes": ["A Bader charge is not an oxidation state: in a salt it's usually smaller, and in an alloy it also counts how the atoms share the space.", "Our own script averages the atoms' charges, and gives any maximum of the density on a bond between two like atoms of a non-metal or metalloid to those atoms.", "Electrons between the atoms, as in an electride, count as an atom's unless the density has a maximum there."], "structure": {"cell": {"a": 11.695, "b": 5.296, "c": 8.263, "beta": 98.32}, "sites": [["Cu", "2a", 0, 0, 0], ["Cu", "4c", 0.1433, 0.9862, 0.4313], ["Cu", "4c", 0.2118, 0.4937, 0.1421], ["Ge", "4c", 0.0737, 0.5064, 0.7207], ["S", "2b", 0, 0.2477, 0.5], ["S", "4c", 0.0708, 0.7455, 0.2144], ["S", "4c", 0.1437, 0.2457, 0.925], ["S", "4c", 0.2164, 0.7387, 0.6449]], "relaxed_in": "r²SCAN", "starting_structure": "a guess, made by putting other elements into another crystal's structure, and relaxing or resizing it with learned potentials"}, "values": {"mean_charges_e": {"Cu": 0.58, "Ge": 1.32, "S": -0.79}, "mean_basin_volumes_Å3": {"Cu": 13.3, "Ge": 13.5, "S": 22.8}}, "ground_state": {"method": "r²SCAN", "program": "our DFT code", "energy_above_hull_meV_per_atom": 0, "magnetic_order": "none"}, "run_times": {"this_property": ["Our DFT code, r²SCAN single point with Bader charges (14 atoms, 400 k-points): 36 s on 16 vCPUs (AMD EPYC)."]}}